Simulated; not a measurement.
{"capacitor": "A film of polar (Pca2₁) Hf₀.₅Zr₀.₅O₂ (001), 8 cation planes thick, at the polar bulk's lattice, between Ti-ended TiN(111) electrodes, polarised upwards, with one O vacancy between cation planes 3 and 4, on a site that is fourfold in the bulk", "model": "It's a periodic stack at 0 K, which starts as one domain with abrupt, coherent interfaces, though the search may move their outermost anions. One slab of the electrode joins the film's top to the next image's bottom, which shorts the capacitor. The cell's area is 79.2 Å², each plane has 6 of the film's cations, and the electrodes are strained onto it. The alloy is one ordered arrangement, with the same composition in every layer, so its gap can differ from a random alloy's. Unless a change is named, the film starts stoichiometric, with each face ending in half of a plane of O, one for each outermost cation. Polarisation is counted from the cubic fluorite's, with every O kept between its two planes of cations.", "method": "Plane-wave PAW DFT in VASP 6.6.1 at 520 eV, with 2 irreducible k-points, Gaussian smearing of 0.15 eV and no spin. For each face the learned potential PET-MAD proposed structures, from a basin-hopping search of the registry and the outermost atoms' places, at one orientation of the electrode. Where it found several low ones, they were ranked by three DFT steps each, in a film of 6 cation planes whose middle was held as in the bulk. The whole stack's atoms and its third cell vector were then relaxed in r²SCAN+rVV10, with PET-MAD proposing the steps. Every other method is a single point on that structure. In that relaxed stack PET-MAD tried 6 anions to take. After three DFT steps its best starts had 1.07 eV, 0.99 eV and 0.00 eV (from the unrelaxed site) over the one that was relaxed in r²SCAN+rVV10, as a neutral cell. The defect repeats every 79 Å² (1.3×10¹⁴ cm⁻²), with its nearest image 5.2 Å away. A defect can trade electrons with the electrodes, and a charged one is then a sheet of charge, which can cost more than a dilute one would. The O goes to O₂ at 0 K, with no zero-point energy or correction of the molecule's binding. Where atoms took each other's sites, the defect is given where it ended. The emptied site is carried with the cation planes beside it. The bands' shifts are those of the electrostatic potential at the cations. A barrier is the distance from the Fermi level to the film's band edge, extrapolated to its outermost cations along the straight line of the electrostatic potential at its middle's atoms, whose slope is the field. In a polar (001) fluorite that line is fitted with a tail from each face, which falls to 31% a plane, so its field is the one that the middle would have without the faces' distortions. r²SCAN+rVV10's edges are those of a crystal that repeats the film's middle, on a Γ-centred mesh and without spin–orbit coupling. A layer's offset is null where it lacks a fifth or more of the bulk's anions.", "known_errors": "These energies have no measured values to be checked against. Faces of nearly the same energy can have very different barriers, and the search can miss a lower one. Between HfO₂, Hf₀.₅Zr₀.₅O₂ and ZrO₂ on one electrode, beyond the usual shift between those films, 30% of the barriers differed by over 0.25 eV (14% of their mean), and the worst by 2.5 eV, which can reverse the change on switching. So such a difference may come from the face that was found, and not from the film or electrode.", "numerical_checks": "The relaxation took 10 DFT points, and left a largest force of 0.036 eV/Å. A single point with spin ended with moments of up to 0.27 µB, on Ti, and an energy 0.111 eV a cell lower.", "the_film's_bulk": {"lattice": "stress-free", "atoms_in_its_cell": 12, "that_cell's_r²SCAN+rVV10_edges_A": [5.245, 5.035, 5.057], "angles_deg": [90.0, 90.0, 90.0], "gaps_eV": {"r²SCAN+rVV10": 4.59, "PBEsol": 4.03, "LDA": 3.97, "RPBE": 4.14, "TASK": 5.33, "HSE06": 5.75}, "the_polar_phase's_r²SCAN+rVV10_polarisation_across_the_film_uC_per_cm2": 54.7, "its_PBEsol_optical_permittivity": 5.22}, "the_electrodes": {"crystal": "rock-salt TiN", "face": "Ti-ended TiN(111)", "r²SCAN+rVV10_bulk_a_b_c_A": [4.222, 4.222, 4.222], "principal_strains_to_fit_the_film_percent": [1.4, 1.2], "atomic_planes": 7, "atoms_in_its_first_plane": {"Ti": 10}}, "energy_to_make_it_eV": {"r²SCAN+rVV10": 6.56, "PBEsol": 6.09, "LDA": 6.6, "RPBE": 5.49, "the_methods_agree_in_sign": "yes", "PBEsol_on_a_finer_k-mesh": 6.09, "r²SCAN+rVV10_with_spin": 6.55}, "without_the_defect": {"outcome": "It stays polar, with 90% of the bulk's polarisation across its middle, though at a face it became distorted.", "r²SCAN+rVV10_barriers_at_the_bottom_and_top_eV": {"for_electrons": [0.93, 0.39], "for_holes": [3.65, 4.19]}, "r²SCAN+rVV10_upward_field_MV_per_cm": -3.1}, "r²SCAN+rVV10_surroundings": {"the_emptied_site": {"height_above_the_bottom_cation_plane_A": 6.25, "its_nearest_atoms_before_A": "Zr 2.13; Zr 2.14; Hf 2.24; Hf 2.24; O 2.52; O 2.55; O 2.57; O 2.63", "and_after_A": "Zr 2.09; Zr 2.12; Hf 2.24; Hf 2.29; O 2.45; O 2.48; O 2.48; O 2.57"}, "electrons_that_the_electrode's_own_atoms_gain_at_the_bottom_and_top_by_Bader": [-0.01, -0.01], "cation_planes_from_the_bottom": {"height_A": [0.0, 2.49, 5.02, 7.55, 10.07, 12.61, 15.12, 17.43], "cations'_offset_above_their_layer's_anions_A": [null, 0.25, 0.26, 0.26, 0.26, 0.26, 0.18, null], "that_offset_in_the_bulk_A": [0.29, 0.29, 0.29, 0.29, 0.29, 0.29, 0.29, 0.29], "states_at_the_Fermi_level_per_eV_and_cation": [0.24, 0.014, 0.002, 0.00054, 0.0014, 0.016, 0.061, 0.32], "cations'_mean_Bader_charge_e": [2.19, 2.67, 2.55, 2.59, 2.67, 2.63, 2.54, 1.96], "that_offset_without_the_defect_A": [null, 0.25, 0.26, 0.26, 0.26, 0.26, 0.18, null], "the_defect's_shift_of_the_bands_against_the_Fermi_level_eV": [0.0, -0.01, 0.08, 0.08, -0.01, 0.0, 0.0, 0.0]}}, "r²SCAN+rVV10_structure": {"formula": "O95Hf24Zr24Ti40N30", "cell_A": [[5.245, 0.0, 0.0], [0.005, 15.105, 0.0], [0.889, -7.692, 29.914]], "only_these_atoms_are_printed": "those within 4.5 Å of the defect", "the_emptied_site_x_y_z_A": [1.47, 3.81, 6.25], "atoms_x_y_z_A": "Zr 2.83 4.84 2.44; Hf 0.22 2.47 2.47; O 4.60 5.85 3.21; O 1.94 1.48 3.23; O 1.96 6.51 3.23; O 3.89 3.48 3.67; O 1.26 3.83 3.78; Hf 5.12 4.83 4.95; Hf 5.15 14.88 5.03; Zr 2.56 2.47 5.03; Zr 2.52 7.49 5.03; O 3.35 5.76 5.69; O 0.79 1.48 5.75; O 3.41 0.76 5.78; O 0.78 6.42 5.81; O 4.17 3.46 6.24; Hf 0.24 2.44 7.51; Zr 2.82 4.78 7.51; Hf 0.24 7.49 7.56; Zr 2.87 14.86 7.57; O 4.59 5.82 8.26; O 1.98 1.44 8.27; O 1.98 6.50 8.29; O 4.61 0.76 8.30; O 1.26 3.85 8.69; O 3.90 3.43 8.77; Hf 5.15 4.81 10.01; Zr 2.55 2.40 10.06"}, "run_times": ["r²SCAN+rVV10 relaxation of the film's bulk crystal in VASP (12 atoms): 974 s on 32 vCPUs (AMD EPYC).", "r²SCAN+rVV10, PBEsol, LDA, RPBE, TASK band edges of the film's bulk crystal in VASP (12 atoms): 110 s on 32 vCPUs (AMD EPYC).", "HSE06 band edges of the film's bulk crystal in VASP (12 atoms): 2,856 s on 32 vCPUs (AMD EPYC).", "r²SCAN+rVV10 Berry phases and PBEsol optical permittivity of the film's bulk crystal in VASP (12 atoms): 1,084 s on 32 vCPUs (AMD EPYC).", "r²SCAN+rVV10 relaxation of an electrode's bulk crystal in VASP (8 atoms): 752 s on 16 vCPUs (AMD EPYC).", "r²SCAN+rVV10 relaxation and single points of a molecule in VASP (2 atoms): 313 s on 16 vCPUs (AMD EPYC).", "search for an interface's structure with the learned potential PET-MAD, 2 runs (142 atoms): 795 to 835 s each on 32 vCPUs (AMD EPYC).", "first relaxation of a capacitor with the learned potential PET-MAD, 8 runs (178 to 214 atoms): 18 to 47 s each on 8 vCPUs (AMD EPYC, Intel Xeon).", "r²SCAN+rVV10 relaxation of a capacitor in VASP, with steps from PET-MAD, 13 runs (178 to 214 atoms): 3,230 to 9,263 s each on 32 vCPUs (AMD EPYC, Intel Xeon).", "search for a defect's site with the learned potential PET-MAD (214 atoms): 109 s on 32 vCPUs (Intel Xeon).", "r²SCAN+rVV10 single point of a capacitor in VASP, with Bader charges by critic2, 2 runs (213 to 214 atoms): 2,504 to 2,591 s each on 32 vCPUs (AMD EPYC).", "PBEsol, LDA, RPBE single points of a capacitor in VASP, 2 runs (213 to 214 atoms): 2,857 to 3,426 s each on 32 vCPUs (AMD EPYC, Intel Xeon).", "PBEsol single point of a capacitor in VASP, 2 runs (213 to 214 atoms): 3,512 to 3,536 s each on 32 vCPUs (AMD EPYC).", "r²SCAN+rVV10 single point of a capacitor with spin in VASP, 2 runs (213 to 214 atoms): 3,976 to 5,934 s each on 32 vCPUs (AMD EPYC).", "TASK single point of a capacitor in VASP (214 atoms): 1,863 s on 32 vCPUs (AMD EPYC).", "r²SCAN+rVV10 band edges and Berry phase of a crystal that repeats the film's middle in VASP (12 atoms): 80 s on 32 vCPUs (AMD EPYC)."]}